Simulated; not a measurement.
{"material": "P4₂/mnm MgF₂(110) on C2/c SrGeO₃(10-1)", "family": "junctions of semiconductors and insulators", "design": {"substrate": "SrGeO3", "film": "MgF2", "fit": 1}, "method": "One abrupt interface between two stoichiometric slabs in vacuum, at 0 K, with the film strained to the substrate. Indices are on the axes of each space group's standard setting. Each crystal was relaxed beforehand in r²SCAN+rVV10 in VASP. The learned potential PET-MAD ranked its faces and endings, and with D3 chose the arrangement, and but for magnetic metals and some other magnets set the film's thinning and inner displacements and each slab's far face, which DFT holds as they are. r²SCAN+rVV10 in our DFT code (PAW, 480 eV, dipole correction) relaxed up to 6 Å on each side of the interface, and the same atoms of each slab alone, for up to three pairs of endings. The values are those of the pair with the highest work of separation less the cost of its two cuts, which is the potential's less what the bare slabs gain in DFT. Band edges are those of the unstrained bulk crystals in HSE06, plus any spin–orbit shift from r²SCAN in VASP, lined up by the atoms' potentials in each slab's middle, and followed to the interface along any field there.", "check_against_measurements": {"summary": "The valence offsets were compared with published measurements on 103 pairs, whatever face was measured, and the conduction offsets on 40, many of them derived from measured gaps. They were 0.91 and 0.93 eV off (root mean square). Half of the valence offsets were within 0.38 eV, but 19 missed by over 1 eV, and the worst by 3.9 eV. Sorted afterwards, those with a face that is said to be made neutral by a partly filled plane, or with a warning of a field, did no better than predicting no change, and those with a gap of over 6 eV were about 1.2 eV off. The work and the dipole are unchecked. About a fifth of the library was added after this comparison: most of its magnets, ordered alloys and semimetals, every crystal of over 24 atoms, and those with Pr, Nd or a noble gas.", "properties": {"valence offset": {"bar": "missed, with a mean error in a change of 0.92 eV, against a bar of 0.35 and 1.76 for predicting no change", "least_change_taken_as_resolved": "0.95 eV"}, "conduction offset": {"bar": "missed, with a mean error in a change of 0.70 eV, against a bar of 0.35 and 1.42 for predicting no change", "least_change_taken_as_resolved": "0.95 eV"}}}, "warnings": ["Only those faces of SrGeO₃ that have small cells were tried, so it may have one of lower energy.", "Nothing tests how far the two crystals would react in time, or whether this interface could be grown. Other faces, endings or oxygen contents can give very different values."], "substrate": {"formula": "SrGeO3", "space_group": "C2/c", "lattice_lengths_A": [12.496, 7.228, 11.258], "face": "(10-1)", "cells_in_the_ending": 1, "outer_planes_before_relaxing": "O₂, Sr₂Ge₂ at 1.3 Å, O₄ at 1.7 Å, O₂ at 1.9 Å", "on_the_relaxed_bare_face": "each element's outermost atom lies at a depth of 0.0 Å for O, 1.1 Å for Sr and 1.3 Å for Ge", "hse06_gap_eV": 5.27, "r2scan_rvv10_gap_without_spin_orbit_coupling_eV": 4.02, "spin_orbit_coupling_included": true, "bare_ionisation_energy_eV": 8.08, "bare_electron_affinity_eV": 2.81}, "film": {"formula": "MgF2", "space_group": "P4_2/mnm", "lattice_lengths_A": [4.586, 4.586, 3.027], "face": "(110)", "cells_in_the_ending": 1, "outer_planes_before_relaxing": "F, Mg₂F₂ at 1.3 Å, F at 2.6 Å", "on_the_relaxed_bare_face": "each element's outermost atom lies at a depth of 0.0 Å for F and 1.1 Å for Mg", "note": "The lattice lengths are the unstrained crystal's, and the bare levels the strained film's.", "hse06_gap_eV": 9.63, "r2scan_rvv10_gap_without_spin_orbit_coupling_eV": 8.14, "spin_orbit_coupling_included": false, "bare_ionisation_energy_eV": 11.38, "bare_electron_affinity_eV": 1.74}, "fit": "5 cells of MgF₂(110) on 1 of SrGeO₃(10-1), with [1-11] along [010], in 97.3 Å² and 300 atoms; the film is strained by +2.7% and −3.5% in the plane and +0.0% along its normal", "values": {"valence_offset_eV": -2.65, "conduction_offset_eV": 1.71, "work_of_separation_J_per_m2": 0.76, "shortest_distance_across_A": 1.96, "interface_dipole_eV": 0.65, "alignment": "straddling (type I), with the lower conduction edge in SrGeO₃ and the higher valence edge in SrGeO₃"}, "standard_errors": {}, "definitions": {"valence_offset_eV": "The film's valence edge less the substrate's.", "conduction_offset_eV": "The film's conduction edge less the substrate's.", "work_of_separation_J_per_m2": "The energy to part the interface into two relaxed slabs, with the film still strained.", "shortest_distance_across_A": "The shortest distance between an atom of the substrate and one of the film.", "interface_dipole_eV": "How far joining raises the film's levels against the substrate's, from where a common vacuum level puts them."}, "search": ["the learned potential PET-MAD, with D3's dispersion, relaxed 32 placings, and has a work of separation of 0.82 J/m² for this one", "SrGeO₃ ends, before relaxing and in one cell of its face, in O₂, Sr₂Ge₂ at 1.3 Å, O₄ at 1.7 Å, O₂ at 1.9 Å", "MgF₂ ends, before relaxing and in one cell of its face, in F, Mg₂F₂ at 1.3 Å, F at 2.6 Å"], "other_endings": [], "bonding": "shortest distance across 1.96 Å (Mg–O, the film's atom first); contacts within 1.17 times their covalent radii and 0.7 Å of both atoms' shortest: Mg–O 2.1 per nm² at 1.96–1.98 Å, F–Sr 4.1 per nm² at 2.45–2.83 Å", "structure": {"cell_A": [[7.228, 0.0, 0.0], [0.0, 13.456, 0.0], [0.0, 0.0, 53.76]], "symbols": "O O Sr Sr Ge Ge O O O O O O Sr Sr Ge Ge O O O O O O O O Ge Ge Sr Sr O O O O Sr Sr Ge Ge O O O O O O Sr Sr Ge Ge O O O O O O O O Ge Ge Sr Sr O O O O Sr Sr Ge Ge O O O O O O Sr Sr Ge Ge O O O O O O O O Ge Ge Sr Sr O O O O Sr Sr Ge Ge O O O O O O Sr Sr Ge Ge O O O O O O O O Ge Ge Sr Sr O O F Mg Mg F F F F Mg Mg F F F F Mg Mg F F F F Mg Mg F F F F Mg Mg F F F F Mg Mg F F F F Mg Mg F F F F Mg Mg F F F F Mg Mg F F F F Mg Mg F F F F Mg Mg F F F F Mg Mg F F F F Mg Mg F F F F Mg Mg F F F F Mg Mg F F F F Mg Mg F F F F Mg Mg F F F F Mg Mg F F F F Mg Mg F F F F Mg Mg F F F F Mg Mg F F F F Mg Mg F F F F Mg Mg F F F F Mg Mg F F F F Mg Mg F F F F Mg Mg F F F F Mg Mg F F F F Mg Mg F F F F Mg Mg F F F F Mg Mg F F F", "substrate_atoms": 120, "positions_from_the_learned_potential_A": [[2.7, 3.59, 7.07], [0.89, 10.3, 7.07], [1.97, 8.47, 8.21], [1.65, 1.73, 8.21], [3.21, 4.61, 8.31], [0.4, 11.33, 8.31], [5.85, 11.42, 8.6], [4.99, 4.68, 8.59], [6.72, 2.32, 8.83], [4.13, 9.05, 8.83], [2.81, 6.24, 8.71], [0.81, 12.97, 8.7], [5.49, 0.27, 9.76], [5.35, 6.99, 9.75], [4.81, 10.39, 9.63], [6.03, 3.67, 9.63], [1.11, 10.46, 9.77], [2.51, 3.73, 9.77], [0.65, 7.8, 10.37], [2.96, 1.07, 10.37], [4.06, 11.61, 10.59], [6.78, 4.89, 10.58], [5.05, 2.77, 10.86], [5.79, 9.5, 10.86], [0.34, 9.39, 10.98], [3.27, 2.66, 10.98], [1.72, 5.7, 11.25], [1.89, 12.43, 11.25], [6.57, 13.26, 11.82], [4.28, 6.53, 11.82], [0.68, 10.19, 12.46], [2.93, 3.46, 12.46], [5.46, 4.34, 12.97], [5.39, 11.07, 12.97], [6.88, 0.68, 13.26], [3.97, 7.41, 13.26], [2.17, 7.32, 13.41], [1.44, 0.59, 13.41], [3.18, 11.9, 13.6], [0.44, 5.17, 13.6], [6.53, 2.29, 13.75], [4.32, 9.01, 13.75], [1.81, 9.78, 14.56], [1.81, 3.05, 14.56], [1.12, 6.41, 14.56], [2.49, 13.14, 14.56], [4.71, 6.41, 14.56], [6.13, 13.14, 14.56], [4.32, 3.81, 15.38], [6.53, 10.54, 15.38], [0.44, 7.65, 15.53], [3.18, 0.93, 15.53], [1.44, 12.23, 15.72], [2.17, 5.51, 15.72], [3.97, 5.41, 15.87], [6.88, 12.14, 15.87], [5.39, 1.76, 16.16], [5.46, 8.48, 16.16], [2.94, 9.33, 16.7], [0.68, 2.6, 16.7], [4.29, 6.31, 17.3], [6.55, 13.04, 17.3], [1.84, 0.43, 17.84], [1.77, 7.16, 17.84], [3.26, 10.23, 18.13], [0.35, 3.5, 18.13], [5.79, 3.41, 18.28], [5.06, 10.14, 18.28], [6.79, 7.99, 18.48], [4.05, 1.26, 18.48], [2.91, 11.83, 18.63], [0.7, 5.1, 18.63], [5.42, 5.87, 19.44], [5.42, 12.59, 19.44], [4.74, 2.5, 19.44], [6.11, 9.23, 19.44], [1.1, 2.5, 19.44], [2.52, 9.23, 19.44], [0.7, 13.36, 20.25], [2.91, 6.63, 20.25], [4.05, 3.74, 20.4], [6.79, 10.47, 20.4], [5.06, 8.32, 20.59], [5.79, 1.6, 20.59], [0.35, 1.5, 20.74], [3.26, 8.23, 20.74], [1.77, 11.3, 21.04], [1.84, 4.57, 21.04], [6.4, 5.46, 21.63], [4.45, 12.19, 21.64], [0.67, 2.4, 22.18], [2.96, 9.13, 22.17], [5.46, 9.97, 22.76], [5.34, 3.21, 22.77], [6.79, 6.28, 23.08], [4.03, 13.02, 23.08], [2.26, 12.83, 23.08], [1.34, 6.18, 23.07], [3.16, 4.11, 23.31], [0.45, 10.76, 23.26], [6.49, 7.87, 23.69], [4.26, 1.16, 23.67], [1.76, 1.95, 24.27], [1.83, 8.69, 24.21], [1.13, 12.01, 24.22], [2.4, 5.32, 24.26], [4.71, 11.95, 24.36], [6.08, 5.23, 24.35], [4.2, 9.49, 25.38], [6.43, 2.66, 25.36], [0.38, 13.39, 24.84], [3.06, 6.68, 25.04], [1.38, 4.28, 25.27], [2.04, 11.03, 25.4], [3.81, 11.13, 25.7], [6.88, 4.28, 25.68], [5.13, 7.24, 25.95], [5.78, 0.42, 26.07], [4.01, 12.3, 26.96], [6.48, 5.21, 27.05], [2.3, 10.14, 46.69], [5.2, 8.79, 45.27], [3.03, 11.48, 45.55], [4.84, 10.67, 45.5], [7.0, 9.6, 45.48], [2.32, 10.13, 44.13], [5.19, 8.79, 43.37], [2.31, 10.13, 42.16], [5.92, 10.13, 42.08], [0.46, 9.35, 42.13], [4.16, 10.92, 42.12], [5.2, 8.79, 40.83], [2.31, 10.13, 40.15], [5.2, 8.79, 38.87], [3.03, 11.48, 38.87], [4.8, 10.7, 38.87], [7.05, 9.57, 38.86], [2.31, 10.13, 37.59], [5.2, 8.79, 36.9], [2.31, 10.13, 35.62], [5.92, 10.13, 35.62], [0.46, 9.35, 35.62], [4.15, 10.92, 35.62], [5.2, 8.79, 34.34], [2.31, 10.13, 33.66], [5.21, 8.8, 32.39], [3.04, 11.51, 32.35], [4.8, 10.71, 32.37], [7.05, 9.58, 32.39], [2.26, 10.12, 31.15], [5.24, 8.84, 30.44], [2.29, 10.14, 29.26], [5.93, 10.16, 29.0], [0.5, 9.32, 28.96], [4.11, 10.81, 29.19], [5.28, 8.68, 27.91], [3.75, 12.83, 46.69], [6.65, 11.48, 45.27], [4.48, 0.72, 45.55], [6.29, 13.37, 45.5], [1.22, 12.29, 45.48], [3.76, 12.82, 44.13], [6.64, 11.48, 43.37], [3.75, 12.83, 42.16], [0.14, 12.83, 42.08], [1.9, 12.04, 42.13], [5.6, 0.15, 42.12], [6.65, 11.48, 40.83], [3.75, 12.83, 40.15], [6.65, 11.48, 38.87], [4.48, 0.71, 38.87], [6.25, 13.39, 38.87], [1.26, 12.26, 38.86], [3.75, 12.82, 37.59], [6.64, 11.48, 36.9], [3.75, 12.83, 35.62], [0.14, 12.82, 35.62], [1.91, 12.04, 35.62], [5.6, 0.15, 35.62], [6.65, 11.48, 34.34], [3.75, 12.83, 33.66], [6.65, 11.48, 32.34], [4.47, 0.69, 32.39], [6.24, 13.39, 32.36], [1.27, 12.27, 32.34], [3.78, 12.83, 30.99], [6.66, 11.5, 30.35], [3.76, 12.74, 28.88], [0.16, 12.84, 29.0], [1.91, 11.99, 29.0], [5.6, 0.29, 28.83], [6.62, 11.53, 27.79], [5.19, 2.07, 46.69], [0.86, 0.72, 45.27], [5.92, 3.41, 45.55], [0.51, 2.6, 45.5], [2.67, 1.52, 45.48], [5.21, 2.06, 44.13], [0.86, 0.72, 43.37], [5.2, 2.06, 42.16], [1.58, 2.06, 42.08], [3.35, 1.28, 42.13], [7.05, 2.84, 42.12], [0.86, 0.71, 40.83], [5.2, 2.06, 40.15], [0.86, 0.71, 38.87], [5.92, 3.41, 38.87], [0.46, 2.62, 38.87], [2.71, 1.5, 38.86], [5.2, 2.06, 37.59], [0.86, 0.71, 36.9], [5.2, 2.06, 35.62], [1.59, 2.06, 35.62], [3.35, 1.28, 35.62], [7.05, 2.84, 35.62], [0.86, 0.71, 34.34], [5.2, 2.06, 33.66], [0.86, 0.72, 32.33], [5.93, 3.42, 32.39], [0.46, 2.62, 32.36], [2.71, 1.48, 32.35], [5.2, 2.04, 31.15], [0.84, 0.72, 30.33], [5.12, 2.11, 29.29], [1.54, 2.07, 28.94], [3.36, 1.23, 28.92], [6.94, 2.84, 28.97], [0.74, 0.73, 27.73], [6.64, 4.76, 46.69], [2.31, 3.41, 45.27], [0.14, 6.1, 45.55], [1.95, 5.29, 45.5], [4.11, 4.21, 45.48], [6.65, 4.75, 44.13], [2.3, 3.41, 43.37], [6.64, 4.75, 42.16], [3.03, 4.75, 42.08], [4.79, 3.97, 42.13], [1.27, 5.53, 42.12], [2.31, 3.41, 40.83], [6.64, 4.75, 40.15], [2.31, 3.41, 38.87], [0.14, 6.1, 38.87], [1.91, 5.32, 38.87], [4.15, 4.19, 38.86], [6.65, 4.75, 37.59], [2.31, 3.41, 36.9], [6.65, 4.75, 35.62], [3.03, 4.75, 35.62], [4.8, 3.97, 35.62], [1.26, 5.53, 35.62], [2.31, 3.41, 34.34], [6.64, 4.75, 33.66], [2.31, 3.4, 32.32], [0.13, 6.07, 32.36], [1.9, 5.3, 32.38], [4.15, 4.18, 32.36], [6.66, 4.73, 31.04], [2.3, 3.38, 30.34], [6.62, 4.8, 28.96], [3.01, 4.77, 28.94], [4.76, 3.96, 29.08], [1.27, 5.61, 29.03], [2.3, 3.39, 27.78], [0.86, 7.45, 46.69], [3.75, 6.1, 45.27], [1.59, 8.79, 45.55], [3.4, 7.98, 45.5], [5.56, 6.9, 45.48], [0.87, 7.44, 44.13], [3.75, 6.1, 43.37], [0.86, 7.44, 42.16], [4.48, 7.44, 42.08], [6.24, 6.66, 42.13], [2.71, 8.22, 42.12], [3.75, 6.1, 40.83], [0.86, 7.44, 40.15], [3.75, 6.1, 38.87], [1.59, 8.79, 38.87], [3.35, 8.01, 38.87], [5.6, 6.88, 38.86], [0.86, 7.44, 37.59], [3.75, 6.1, 36.9], [0.86, 7.44, 35.62], [4.48, 7.44, 35.62], [6.25, 6.66, 35.62], [2.71, 8.22, 35.62], [3.75, 6.1, 34.34], [0.86, 7.44, 33.66], [3.74, 6.09, 32.37], [1.59, 8.79, 32.46], [3.36, 8.01, 32.37], [5.6, 6.88, 32.35], [0.91, 7.47, 31.16], [3.69, 6.09, 30.42], [0.87, 7.44, 29.28], [4.48, 7.46, 29.24], [6.29, 6.72, 29.29], [2.68, 8.26, 29.05], [3.86, 6.21, 27.88]], "relaxed_positions_A": [[2.7, 3.59, 7.07], [0.89, 10.3, 7.07], [1.97, 8.47, 8.21], [1.65, 1.73, 8.21], [3.21, 4.61, 8.31], [0.4, 11.33, 8.31], [5.85, 11.42, 8.6], [4.99, 4.68, 8.59], [6.72, 2.32, 8.83], [4.13, 9.05, 8.83], [2.81, 6.24, 8.71], [0.81, 12.97, 8.7], [5.49, 0.27, 9.76], [5.35, 6.99, 9.75], [4.81, 10.39, 9.63], [6.03, 3.67, 9.63], [1.11, 10.46, 9.77], [2.51, 3.73, 9.77], [0.65, 7.8, 10.37], [2.96, 1.07, 10.37], [4.06, 11.61, 10.59], [6.78, 4.89, 10.58], [5.05, 2.77, 10.86], [5.79, 9.5, 10.86], [0.34, 9.39, 10.98], [3.27, 2.66, 10.98], [1.72, 5.7, 11.25], [1.89, 12.43, 11.25], [6.57, 13.26, 11.82], [4.28, 6.53, 11.82], [0.68, 10.19, 12.46], [2.93, 3.46, 12.46], [5.46, 4.34, 12.97], [5.39, 11.07, 12.97], [6.88, 0.68, 13.26], [3.97, 7.41, 13.26], [2.17, 7.32, 13.41], [1.44, 0.59, 13.41], [3.18, 11.9, 13.6], [0.44, 5.17, 13.6], [6.53, 2.29, 13.75], [4.32, 9.01, 13.75], [1.81, 9.78, 14.56], [1.81, 3.05, 14.56], [1.12, 6.41, 14.56], [2.49, 13.14, 14.56], [4.71, 6.41, 14.56], [6.13, 13.14, 14.56], [4.32, 3.81, 15.38], [6.53, 10.54, 15.38], [0.44, 7.65, 15.53], [3.18, 0.93, 15.53], [1.44, 12.23, 15.72], [2.17, 5.51, 15.72], [3.97, 5.41, 15.87], [6.88, 12.14, 15.87], [5.39, 1.76, 16.16], [5.46, 8.48, 16.16], [2.94, 9.33, 16.7], [0.68, 2.6, 16.7], [4.29, 6.31, 17.3], [6.55, 13.04, 17.3], [1.84, 0.43, 17.84], [1.77, 7.16, 17.84], [3.26, 10.23, 18.13], [0.35, 3.5, 18.13], [5.79, 3.41, 18.28], [5.06, 10.14, 18.28], [6.79, 7.99, 18.48], [4.05, 1.26, 18.48], [2.91, 11.83, 18.63], [0.7, 5.1, 18.63], [5.42, 5.87, 19.44], [5.42, 12.59, 19.44], [4.74, 2.5, 19.44], [6.11, 9.23, 19.44], [1.1, 2.5, 19.44], [2.52, 9.23, 19.44], [0.7, 13.36, 20.25], [2.91, 6.63, 20.25], [4.05, 3.74, 20.4], [6.79, 10.47, 20.4], [5.06, 8.32, 20.59], [5.79, 1.6, 20.59], [0.35, 1.5, 20.74], [3.26, 8.23, 20.74], [1.77, 11.3, 21.04], [1.84, 4.57, 21.04], [6.39, 5.44, 21.62], [4.46, 12.19, 21.64], [0.67, 2.4, 22.18], [2.95, 9.14, 22.17], [5.46, 9.97, 22.74], [5.34, 3.22, 22.76], [6.78, 6.29, 23.07], [4.03, 13.02, 23.08], [2.26, 12.83, 23.08], [1.34, 6.19, 23.07], [3.16, 4.12, 23.3], [0.44, 10.76, 23.26], [6.49, 7.88, 23.68], [4.26, 1.16, 23.69], [1.77, 1.94, 24.26], [1.81, 8.69, 24.2], [1.12, 12.01, 24.21], [2.4, 5.32, 24.25], [4.71, 11.96, 24.37], [6.07, 5.24, 24.35], [4.2, 9.49, 25.38], [6.4, 2.67, 25.36], [0.37, 13.4, 24.83], [3.04, 6.69, 25.05], [1.37, 4.28, 25.26], [2.03, 11.05, 25.4], [3.8, 11.14, 25.7], [6.87, 4.29, 25.68], [5.13, 7.24, 25.92], [5.74, 0.44, 26.02], [4.01, 12.31, 26.96], [6.5, 5.24, 27.05], [2.3, 10.14, 46.7], [5.2, 8.79, 45.28], [3.03, 11.48, 45.56], [4.85, 10.67, 45.5], [7.0, 9.59, 45.49], [2.32, 10.13, 44.14], [5.2, 8.79, 43.38], [2.31, 10.13, 42.17], [5.92, 10.13, 42.08], [0.46, 9.35, 42.13], [4.16, 10.91, 42.12], [5.2, 8.79, 40.83], [2.31, 10.13, 40.15], [5.2, 8.79, 38.87], [3.03, 11.48, 38.87], [4.8, 10.7, 38.87], [7.05, 9.57, 38.87], [2.31, 10.13, 37.59], [5.2, 8.79, 36.91], [2.31, 10.13, 35.63], [5.92, 10.13, 35.63], [0.46, 9.35, 35.63], [4.16, 10.91, 35.62], [5.2, 8.79, 34.35], [2.31, 10.13, 33.66], [5.21, 8.8, 32.38], [3.05, 11.5, 32.35], [4.8, 10.71, 32.38], [7.05, 9.58, 32.39], [2.26, 10.12, 31.14], [5.23, 8.84, 30.44], [2.29, 10.14, 29.25], [5.94, 10.16, 29.0], [0.51, 9.32, 28.96], [4.11, 10.81, 29.19], [5.3, 8.67, 27.9], [3.75, 12.83, 46.7], [6.65, 11.48, 45.28], [4.48, 0.72, 45.56], [6.29, 13.36, 45.5], [1.22, 12.29, 45.49], [3.76, 12.82, 44.14], [6.64, 11.48, 43.38], [3.76, 12.82, 42.17], [0.14, 12.82, 42.08], [1.9, 12.04, 42.13], [5.61, 0.15, 42.12], [6.65, 11.48, 40.83], [3.75, 12.82, 40.15], [6.65, 11.48, 38.87], [4.48, 0.71, 38.87], [6.25, 13.39, 38.87], [1.27, 12.26, 38.87], [3.76, 12.82, 37.59], [6.65, 11.48, 36.91], [3.76, 12.82, 35.63], [0.14, 12.82, 35.63], [1.91, 12.04, 35.63], [5.6, 0.15, 35.62], [6.65, 11.48, 34.35], [3.75, 12.82, 33.66], [6.65, 11.48, 32.34], [4.47, 0.69, 32.39], [6.25, 13.39, 32.36], [1.27, 12.27, 32.35], [3.79, 12.83, 31.0], [6.66, 11.5, 30.35], [3.77, 12.73, 28.88], [0.16, 12.83, 28.99], [1.91, 11.99, 29.02], [5.6, 0.27, 28.83], [6.63, 11.51, 27.79], [5.19, 2.07, 46.7], [0.86, 0.71, 45.28], [5.93, 3.41, 45.56], [0.51, 2.6, 45.5], [2.67, 1.52, 45.49], [5.21, 2.06, 44.14], [0.86, 0.72, 43.38], [5.2, 2.06, 42.17], [1.59, 2.06, 42.08], [3.35, 1.28, 42.13], [7.05, 2.84, 42.12], [0.86, 0.71, 40.83], [5.2, 2.06, 40.15], [0.86, 0.71, 38.87], [5.92, 3.4, 38.87], [0.46, 2.62, 38.87], [2.71, 1.49, 38.87], [5.2, 2.06, 37.59], [0.86, 0.71, 36.91], [5.2, 2.06, 35.63], [1.59, 2.06, 35.63], [3.36, 1.28, 35.63], [7.05, 2.84, 35.62], [0.86, 0.71, 34.35], [5.2, 2.06, 33.66], [0.86, 0.72, 32.33], [5.93, 3.42, 32.38], [0.46, 2.62, 32.37], [2.71, 1.48, 32.36], [5.2, 2.04, 31.15], [0.84, 0.72, 30.34], [5.13, 2.1, 29.28], [1.55, 2.06, 28.94], [3.37, 1.23, 28.93], [6.95, 2.84, 28.98], [0.75, 0.73, 27.73], [6.64, 4.76, 46.7], [2.31, 3.41, 45.28], [0.14, 6.1, 45.56], [1.95, 5.29, 45.5], [4.11, 4.21, 45.49], [6.66, 4.75, 44.14], [2.3, 3.41, 43.38], [6.65, 4.75, 42.17], [3.03, 4.75, 42.08], [4.8, 3.97, 42.13], [1.27, 5.53, 42.12], [2.31, 3.4, 40.83], [6.65, 4.75, 40.15], [2.31, 3.4, 38.87], [0.14, 6.1, 38.87], [1.91, 5.31, 38.87], [4.16, 4.19, 38.87], [6.65, 4.75, 37.59], [2.31, 3.4, 36.91], [6.65, 4.75, 35.63], [3.03, 4.75, 35.63], [4.8, 3.97, 35.63], [1.27, 5.53, 35.62], [2.31, 3.4, 34.35], [6.65, 4.75, 33.66], [2.31, 3.4, 32.32], [0.13, 6.07, 32.36], [1.9, 5.3, 32.39], [4.15, 4.18, 32.37], [6.66, 4.72, 31.04], [2.3, 3.38, 30.34], [6.62, 4.8, 28.96], [3.02, 4.76, 28.93], [4.77, 3.95, 29.08], [1.28, 5.6, 29.04], [2.32, 3.38, 27.78], [0.86, 7.45, 46.7], [3.76, 6.1, 45.28], [1.59, 8.79, 45.56], [3.4, 7.98, 45.5], [5.56, 6.9, 45.49], [0.87, 7.44, 44.14], [3.75, 6.1, 43.38], [0.86, 7.44, 42.17], [4.48, 7.44, 42.08], [6.24, 6.66, 42.13], [2.71, 8.22, 42.12], [3.76, 6.1, 40.83], [0.86, 7.44, 40.15], [3.76, 6.1, 38.87], [1.59, 8.79, 38.87], [3.36, 8.01, 38.87], [5.6, 6.88, 38.87], [0.86, 7.44, 37.59], [3.75, 6.1, 36.91], [0.86, 7.44, 35.63], [4.48, 7.44, 35.63], [6.25, 6.66, 35.63], [2.71, 8.22, 35.62], [3.76, 6.1, 34.35], [0.86, 7.44, 33.66], [3.74, 6.09, 32.37], [1.59, 8.79, 32.46], [3.37, 8.01, 32.38], [5.6, 6.87, 32.36], [0.91, 7.47, 31.16], [3.69, 6.09, 30.42], [0.87, 7.44, 29.28], [4.49, 7.45, 29.23], [6.29, 6.72, 29.3], [2.69, 8.26, 29.05], [3.86, 6.2, 27.88]], "largest_force_eV_per_A": 0.075}, "run_times": ["structure search with the learned potential PET-MAD and D3 (300 atoms): 993 s on 16 vCPUs (AMD EPYC).", "r²SCAN+rVV10 potentials and edges of a bulk crystal in our DFT code, 2 runs (6 to 30 atoms): 3 to 19 s each on 16 vCPUs (AMD EPYC).", "HSE06 band edges of a bulk crystal in our DFT code (30 atoms): 25 s on 60 vCPUs (Intel Xeon).", "HSE06 band edges of a bulk crystal in our DFT code (6 atoms): 5 s on 16 vCPUs (Intel Xeon).", "r²SCAN+rVV10 relaxation of a slab in our DFT code, 3 runs (120 to 300 atoms): 130 to 379 s each on 16 vCPUs (AMD EPYC, Intel Xeon).", "r²SCAN+rVV10 single point of a slab in our DFT code, 3 runs (120 to 300 atoms): 69 to 755 s each on 16 vCPUs (AMD EPYC, Intel Xeon)."]}